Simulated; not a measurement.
{"series": "Pairs of C on a site of O with a defect on a site of Zr in monoclinic ZrO2, at the charge -1", "what_changes": "the partner", "about": "These values are gathered from the members' own records, and the series may have further members that aren't given here. A pair of members is compared in the methods that have both. The methods disagree on it if two put it in opposite orders, each by more than any stated margin, and it's otherwise too close to tell if one is within that margin. Signs are counted likewise. A percentage is null where the mean size is within the margin. Agreement between methods doesn't show that they're right.", "quantities": [{"quantity": "the relaxation volume with the Fermi level tied to the valence band's edge, in Å³", "methods_and_checks": ["Plane-wave PAW DFT, from supercells' stresses, with each method on its own lattice. Against measurements, and as a share of their mean size, HSE06 missed the volumes of 12 dopants in Si, Ge, GaAs and diamond by 20% on average, the pressure shifts of 16 levels in Si, Ge, GaAs and InP by 19%, and the traceless dipoles of 6 defects in Si and diamond by 26%, with every clear sign right. Most of those levels' shifts are largely the band's own. No other host was checked, and so no oxide or nitride."], "members": [{"member": "La on a site of Zr", "HSE06": 17.2, "DD-r²SCAN": 17.3, "r²SCAN": 17.4}, {"member": "Nb on a site of Zr", "HSE06": 0.9, "DD-r²SCAN": 3.0, "r²SCAN": 2.9}, {"member": "Sr on a site of Zr", "HSE06": 16.0, "DD-r²SCAN": 17.7, "r²SCAN": 17.9}, {"member": "Ta on a site of Zr", "HSE06": 1.0, "DD-r²SCAN": 3.1, "r²SCAN": 2.9}], "agreement": {"margin": 0.7, "all methods": {"on_each_member's_sign": {"agree": 4, "disagree": 0}, "on_each_pair's_order": {"agree": 4, "disagree": 0, "too_close_to_tell": 2}}, "DD-r²SCAN against HSE06": {"on_each_member's_sign": {"agree": 4, "disagree": 0}, "on_each_pair's_order": {"agree": 4, "disagree": 0, "too_close_to_tell": 2}, "mean_difference": 1.5, "mean_absolute_difference_as_percent_of_the_mean_size": 17.1, "mean_absolute_difference_in_changes_between_members_as_percent_of_their_mean_size": 10.0}, "r²SCAN against HSE06": {"on_each_member's_sign": {"agree": 4, "disagree": 0}, "on_each_pair's_order": {"agree": 4, "disagree": 0, "too_close_to_tell": 2}, "mean_difference": 1.5, "mean_absolute_difference_as_percent_of_the_mean_size": 17.1, "mean_absolute_difference_in_changes_between_members_as_percent_of_their_mean_size": 8.5}}}]}